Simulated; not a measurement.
{"subject": "Segregation of Ni to the Σ7 (321)[-111] symmetric tilt boundary of W (bcc)", "series": ["Guests at the Σ7 (321)[-111] symmetric tilt boundary of W (bcc), in which the guest changes", "Ni at the grain boundaries of W (bcc), in which the boundary changes", "Ni at the Σ7 (321)[-111] symmetric tilt boundary of bcc metals, in which the host changes"], "method": "Plane-wave PAW r²SCAN, at a cutoff of 480 eV, with no spin–orbit coupling, zero-point energy or entropy. The periodic cell has 150 sites and one guest for every 0.94 nm² of the boundary, 9.4 Å from its images. Its size is fixed, and its second boundary, whose atoms are held, is 13.0 Å away. The learned potential PET-MAD proposed forms at the boundary from 24 starts. r²SCAN relaxed 7 of those forms, mostly the likeliest to be lowest. The perfect crystal, in a cell of 128 sites, was searched likewise. The starts had the guest both on sites and in holes, and an atom that it replaces goes to the perfect crystal. A guest beside a vacancy wasn't tried, and a large one may lie lower there. Relaxations ran to 0.015 eV/Å, looser than the program's default, on 4 k-points with a Gaussian smearing of 0.25 eV. Each energy is a single point on 26 k-points, at a smearing of 0.15 eV, with a search for lower electronic states, extrapolated to no smearing. In those the program solves a few k-points and interpolates to the rest, which isn't its default, and the search's trials take a coarser mesh. The other cells' meshes are about as dense. The other methods are such single points on r²SCAN's lowest structures, scaled to their own volume of W: PBEsol (360 eV, lengths × 0.9952) and RPBE (360 eV, lengths × 1.0091). Neighbours are an element's atoms up to 1.25 times as far as its nearest. A segregation energy is a form's energy less that of the guest's lowest form in the perfect crystal, so a negative one means that the boundary binds it. Whether the guest would dissolve or precipitate isn't tested.", "known_errors": "In our tests on 14 cases in metals, twice the area moved the lowest segregation energy by 0.04 eV on average (6% of the mean size, and at most 0.20 eV), and the change in the work of separation by 0.05 eV on average (5% of the mean size, and at most 0.39 eV). Harder searches on other potentials found a form over 0.05 eV lower, in the bulk or at the boundary, in none of 40 random cases, and on the faces in 1 of 40.", "lab_check": "This sort missed its lab check, of segregation energies in metals. Differences between guests' enthalpies in one metal were off by 0.43 eV, or 139% of their measured size. The median of three of our higher-energy boundaries stood for a polycrystal. Ours is the lowest site's energy at 0 K, while a measurement is made hot, and averages over many sites.", "clean_boundary": {"method": "r²SCAN", "crystal": "bcc", "sigma": 7, "disorientation_deg": 38.21, "energy_J_m2": 2.531, "excess_volume_A": 0.29, "work_of_separation_J_m2": 5.1, "roomiest_hole_radius_A": 2.1, "roomiest_hole_radius_in_the_bulk_A": 1.77, "repeat_in_coincidence_cells": 1, "found_by": "A search of 3,081 trials on interatomic potentials, ranked by the learned PET-MAD, varied the grains' slide, the boundary's number of atoms and its repeat, at the crystal's composition. r²SCAN relaxed the lowest candidates, and this is the lowest of those that ended soundly, or the simplest that ties with it."}, "in_the_perfect_crystal": [{"form": "in place of W", "r²SCAN": {"site_without_the_guest": {"neighbours": "14 W at a mean 2.92 Å", "Voronoi_volume_A3": 15.9}, "guest_to_neighbours_A": {"W": [2.73, 2.73, 2.73, 2.74, 2.74, 2.74, 2.74, 2.74, 3.13, 3.13, 3.13, 3.13, 3.13, 3.14]}, "guest_Voronoi_volume_A3": 15.7, "largest_move_of_the_host_A": 0.04, "guest_Bader_charge_e": -0.32}}], "at_the_boundary": [{"form": "in place of W, 0.6 Å from the plane", "such_places_per_nm2": 5.32, "r²SCAN": {"site_without_the_guest": {"neighbours": "11 W at a mean 2.83 Å", "Voronoi_volume_A3": 16.1}, "guest_to_neighbours_A": {"W": [2.49, 2.54, 2.59, 2.72, 2.72, 2.73, 2.74, 2.87, 2.99, 2.99, 3.1]}, "guest_Voronoi_volume_A3": 15.1, "largest_move_of_the_host_A": 0.17, "guest_Bader_charge_e": -0.54, "segregation_energy_eV": -1.43}}, {"form": "in place of W, 1.7 Å from the plane (the tightest site)", "such_places_per_nm2": 5.32, "r²SCAN": {"site_without_the_guest": {"neighbours": "11 W at a mean 2.81 Å", "Voronoi_volume_A3": 15.9}, "guest_to_neighbours_A": {"W": [2.5, 2.56, 2.63, 2.66, 2.67, 2.71, 2.79, 2.83, 2.91, 2.98, 3.01]}, "guest_Voronoi_volume_A3": 14.9, "largest_move_of_the_host_A": 0.17, "guest_Bader_charge_e": -0.53, "segregation_energy_eV": -1.33}}, {"form": "interstitial, 0.6 Å from the plane", "such_places_per_nm2": 5.32, "r²SCAN": {"nearest_site_of_the_clean_cell_A": 1.81, "guest_to_neighbours_A": {"W": [2.24, 2.39, 2.4, 2.47, 2.61, 2.66, 2.68]}, "guest_Voronoi_volume_A3": 13.8, "largest_move_of_the_host_A": 0.44, "guest_Bader_charge_e": -0.77, "segregation_energy_eV": -1.09}}, {"form": "in place of W, 2.1 Å from the plane", "such_places_per_nm2": 5.32, "r²SCAN": {"site_without_the_guest": {"neighbours": "13 W at a mean 2.90 Å", "Voronoi_volume_A3": 16.1}, "guest_to_neighbours_A": {"W": [2.63, 2.67, 2.67, 2.72, 2.75, 2.76, 2.81, 2.81, 2.97, 3.05, 3.08, 3.09, 3.25]}, "guest_Voronoi_volume_A3": 15.6, "largest_move_of_the_host_A": 0.1, "guest_Bader_charge_e": -0.38, "segregation_energy_eV": -0.58}}, {"form": "in place of W, 0.7 Å from the plane", "such_places_per_nm2": 5.32, "r²SCAN": {"site_without_the_guest": {"neighbours": "13 W at a mean 2.95 Å", "Voronoi_volume_A3": 16.9}, "guest_to_neighbours_A": {"W": [2.6, 2.73, 2.74, 2.75, 2.76, 2.79, 2.82, 2.91, 3.04, 3.07, 3.25]}, "guest_Voronoi_volume_A3": 16.5, "largest_move_of_the_host_A": 0.11, "guest_Bader_charge_e": -0.43, "segregation_energy_eV": -0.53}}, {"form": "in place of W, 3.0 Å from the plane", "such_places_per_nm2": 5.32, "r²SCAN": {"site_without_the_guest": {"neighbours": "13 W at a mean 2.89 Å", "Voronoi_volume_A3": 15.9}, "guest_to_neighbours_A": {"W": [2.6, 2.62, 2.68, 2.7, 2.74, 2.76, 2.87, 2.93, 2.97, 3.0, 3.0, 3.12]}, "guest_Voronoi_volume_A3": 15.5, "largest_move_of_the_host_A": 0.07, "guest_Bader_charge_e": -0.36, "segregation_energy_eV": -0.33}}, {"form": "in place of W, 1.1 Å from the plane (the roomiest site)", "such_places_per_nm2": 5.32, "r²SCAN": {"site_without_the_guest": {"neighbours": "12 W at a mean 2.97 Å", "Voronoi_volume_A3": 18.3}, "guest_to_neighbours_A": {"W": [2.62, 2.67, 2.71, 2.75, 2.75, 2.81, 2.93, 3.0, 3.07, 3.13, 3.16]}, "guest_Voronoi_volume_A3": 17.7, "largest_move_of_the_host_A": 0.08, "guest_Bader_charge_e": -0.35, "segregation_energy_eV": -0.14}}], "lowest_form": {"segregation_energy_eV": {"r²SCAN": -1.43, "PBEsol": -1.36, "RPBE": -1.23}, "agreement": "The methods agree on the sign. In r²SCAN, PBEsol and RPBE the boundary binds the guest. They span 0.20 eV, or 14% of the largest."}, "cohesion": {"method": "The cell is parted at the weakest cut that was found for the clean boundary (others may be as weak) by 13 Å of vacuum, with a dipole correction, and relaxed. The change in the work of separation is the guest's energy on the faces less that in its lowest form at the boundary (Rice and Wang's measure), so a positive one strengthens it and a negative one embrittles it. This is ideal brittle parting, with no plasticity, and it matters only as far as the guest gathers there. r²SCAN relaxed 3 of the potential's forms on the faces.", "lab_check": "This sort passed its lab check, of the sign of a guest's effect on cohesion in metals. Most of those measurements are loose, and the size of the change is unchecked.", "with_the_guest_in_its_lowest_form_on_or_just_under_either_face": {"form": "in place of W, 0.2 Å beneath the outermost plane of a face", "r²SCAN": {"site_without_the_guest": {"neighbours": "8 W at a mean 2.82 Å"}, "guest_to_neighbours_A": {"W": [2.41, 2.61, 2.65, 2.73, 2.78, 2.91, 2.93, 3.0]}, "largest_move_of_the_host_A": 0.05, "guest_Bader_charge_e": -0.51, "change_in_work_function_eV": -0.01, "segregation_energy_eV": -1.65}, "change_in_work_of_separation_eV_per_guest": {"r²SCAN": -0.22, "PBEsol": -0.21, "RPBE": -0.31}, "at_this_coverage": {"r²SCAN": {"J_m2": -0.04, "percent_of_the_clean_work": -0.7}}, "agreement": "The methods agree on the sign. In r²SCAN, PBEsol and RPBE it lowers the work of separation of the boundary. They span 0.10 eV, or 32% of the largest."}, "with_the_guest_left_where_that_cut_finds_it": "the same form"}, "structure": {"about": "The lowest form at the boundary, relaxed in r²SCAN, in Å, from the guest outwards. The boundary is normal to z.", "cell": [[7.318, 6.846, 0.0], [-6.404, 6.846, 0.0], [0.0, 0.0, 25.992]], "atoms": "Ni 0.00 0.00 0.00; W -1.01 -0.18 -2.27; W -0.90 -0.59 2.30; W 0.94 1.91 1.47; W 0.99 -2.52 0.31; W 2.72 -0.04 -0.03; W -2.73 -0.07 -0.04; W 0.95 2.24 -1.25; W 1.68 -0.18 -2.32; W -1.78 1.90 1.47; W 1.81 -0.57 2.32; W -1.75 -2.52 0.42; W -1.80 2.24 -1.28; W -0.03 -2.60 -2.95; W 0.02 1.39 4.00; W -0.05 1.84 -3.87; W 0.02 -2.98 3.09; W 0.05 4.27 0.45; W -3.65 -0.58 2.36; W 3.69 1.92 1.49; W -3.76 -0.16 -2.37; W 3.66 2.26 -1.31; W 3.71 -2.56 0.43; W 2.72 -2.60 -2.91; W -2.77 -2.59 -2.93; W 0.84 -0.63 -4.75; W -0.92 -4.60 -1.33; W -0.89 3.85 3.11; W -2.71 1.40 4.00; W 0.93 -1.06 4.84; W 4.46 -0.16 -2.36; W 2.77 1.40 4.01; W 2.69 1.85 -3.89; W -2.72 -2.99 3.11; W 2.77 -3.00 3.09; W 1.83 -4.60 -1.30; W -2.78 1.85 -3.89; W 2.81 4.29 0.45; W -4.55 1.92 1.48; W -1.89 -0.63 -4.76; W 4.58 -0.58 2.35; W -0.89 -4.91 1.48; W -0.94 4.25 -2.91; W 1.85 3.85 3.12; W -1.81 -1.06 4.86; W 1.81 4.25 -2.93; W 5.49 -0.04 -0.04; W -5.51 -0.05 -0.04; W 3.58 -0.63 -4.76; W 3.67 -1.06 4.84; W 0.87 -4.99 -3.91; W -0.97 -3.05 -5.56; W 1.78 -3.05 -5.55; W -1.88 -4.99 -3.90; W -0.97 1.35 -6.42; W -0.90 0.90 6.53; W 0.93 3.35 5.67; W -4.64 -0.63 -4.78; W -0.89 -3.49 5.67; W -4.55 -1.06 4.85; W 0.93 6.26 2.36; W 0.85 3.79 -5.55; W 1.77 1.35 -6.43; W 0.94 -5.44 4.00; W -1.81 3.36 5.67; W 1.84 0.89 6.54; W 1.85 -3.49 5.67; W -6.50 -0.17 -2.38; W 5.52 1.40 4.01; W -1.89 3.79 -5.55; W -3.72 -3.05 -5.56; W -0.06 -1.10 -7.30; W -3.65 0.90 6.54; W 3.68 3.36 5.68; W -3.72 1.35 -6.43; W 0.02 5.79 4.86; W 0.01 -1.55 7.41; W -0.07 6.22 -4.78; W 2.68 -1.10 -7.30; W -2.81 -1.10 -7.29; W 4.51 1.36 -6.43; W 4.59 0.90 6.54; W -2.73 -1.55 7.41; W 2.75 -1.55 7.42; W -0.06 -5.49 -6.44; W 0.02 2.87 8.20; W -0.07 3.32 -8.11; W 0.02 -5.95 6.53; W 0.85 -3.53 -8.12; W 0.84 0.86 -8.96; W -1.90 -3.53 -8.12; W -2.73 2.87 8.19; W 2.76 2.87 8.19; W 0.91 0.39 9.07; W 5.42 -1.10 -7.30; W 0.93 -3.97 8.19; W -0.91 5.30 7.41; W 2.68 3.32 -8.11; W -1.90 0.86 -8.96; W -2.81 3.32 -8.11; W -5.56 -1.10 -7.30; W -1.83 0.39 9.08; W -1.81 -3.98 8.20; W 1.84 5.30 7.42; W 3.59 0.86 -8.96; W 3.66 0.39 9.08; W -0.98 -1.58 -9.86; W -4.64 0.86 -8.96; W 1.76 -1.58 -9.86; W -4.58 0.39 9.07; W -0.95 -2.01 10.05; W 1.80 -2.01 10.05; W -3.73 -1.58 -9.86; W -0.99 -5.98 -8.97; W -3.69 -2.01 10.05; W -0.86 2.40 10.61; W 4.51 -1.58 -9.86; W 1.88 2.40 10.61; W -0.97 2.85 -10.62; W 6.40 0.39 9.08; W 1.78 2.85 -10.62; W 0.88 4.84 10.05; W 4.54 -2.01 10.05; W 0.85 5.26 -9.86; W -0.05 -3.99 -10.62; W -3.61 2.40 10.61; W -0.06 0.37 -11.49; W 0.05 -4.45 10.61; W -3.71 2.85 -10.62; W -0.05 0.00 11.69; W -2.80 -3.99 -10.62; W 2.68 0.37 -11.49; W -2.69 -4.45 10.61; W -2.81 0.37 -11.49; W 2.70 0.00 11.69; W -2.79 0.00 11.69; W 5.43 0.37 -11.49; W 0.82 -1.99 -12.54; W -5.55 0.37 -11.49; W -1.92 -1.99 -12.54; W 5.44 0.00 11.69; W -5.54 0.00 11.69; W 0.88 2.33 12.95; W 3.57 -1.99 -12.54; W -1.86 2.33 12.95; W -0.09 4.85 -12.54; W -4.67 -1.99 -12.54; W 3.63 2.33 12.95; W -0.95 -4.52 12.95; W 1.80 -4.52 12.95"}, "run_times": ["relaxations with the learned potential PET-MAD, which propose the guest's sites, 3 runs (128 to 150 atoms): 71 to 144 s each on 16 vCPUs (AMD EPYC).", "r²SCAN relaxation, 3 runs (128 to 150 atoms): 133 to 501 s each on 8 vCPUs (AMD EPYC).", "r²SCAN relaxation, in which at least one calculation stopped for want of memory, 2 runs: 327 to 466 s each on 8 vCPUs (AMD EPYC).", "r²SCAN relaxation, 11 runs (128 to 151 atoms): 16 to 36 s each on one H200.", "r²SCAN single point, with a search for lower electronic states, in the DFT code, 12 runs (128 to 151 atoms): 26 to 94 s each on one H200.", "PBEsol stresses of the perfect crystal, for its lattice, in the DFT code (1 atoms): 4 s on 16 vCPUs (AMD EPYC).", "PBEsol single point, with a search for lower electronic states, in the DFT code, 2 runs (128 to 150 atoms): 32 to 38 s each on one H100.", "PBEsol single point, with a search for lower electronic states, in the DFT code, 4 runs (128 to 150 atoms): 14 to 30 s each on one H200.", "RPBE stresses of the perfect crystal, for its lattice, in the DFT code (1 atoms): 5 s on 16 vCPUs (AMD EPYC).", "RPBE single point, with a search for lower electronic states, in the DFT code, 5 runs (128 to 150 atoms): 16 to 33 s each on one H200.", "r²SCAN relaxation, 3 runs (150 atoms): 26 to 40 s each on one H100.", "r²SCAN single point, with a search for lower electronic states, in the DFT code (151 atoms): 65 s on one H100.", "RPBE single point, with a search for lower electronic states, in the DFT code (150 atoms): 37 s on one H100."]}